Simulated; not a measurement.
{"series": "Adsorption of AlMe3 on α-Al₂O₃(0001)", "what_changes": "how the surface is ended", "about": "These values are gathered from the members' own records, and the series may have further members that aren't given here. A pair of members is compared in the methods that have both. The methods disagree on it if two put it in opposite orders, each by more than any stated margin, and it's otherwise too close to tell if one is within that margin. Signs are counted likewise. A percentage is null where the mean size is within the margin. Agreement between methods doesn't show that they're right.", "quantities": [{"quantity": "adsorption energy, in eV", "methods_and_checks": ["Plane-wave PAW DFT, with one adsorbate in a periodic slab's cell. A learned potential proposed the poses, r²SCAN+rVV10 relaxed the best, and the other functionals took its lowest structure, which they relaxed again on metals and left as it was elsewhere, so another form may be lower in them. Each value is for the lowest structure found in which the adsorbate stays whole, counted from the clean slab and the free adsorbate, and is negative for binding. A member that reacted in every start, or in effect in its lowest structure, is missing. Reactions weren't searched for and no barrier was calculated, so a member with no remark on a lower product may be only metastable too. Members can also differ in their cell, as each one's coverage shows, and unlike surfaces in their slab's thickness and in how fully they're ended."], "members": [{"member": "bare α-Al₂O₃(0001)", "note": "0.7 per nm²; Al bonded to the surface's O at 1.91 Å; counted from the monomer, though its vapour can be largely dimers; the search also met a lower product of a reaction, at -4.42 eV in r²SCAN+rVV10; its class is unchecked against measurements", "r²SCAN+rVV10": -3.96, "rev-vdW-DF2": -3.52, "RPBE-D3": -3.42, "HSE06-D3": -4.04, "ωB97M-V": -3.85}, {"member": "chlorinated α-Al₂O₃(0001), with 5.1 terminal Cl and 5.1 bridging OH per nm²", "note": "0.7 per nm²; Al partly bonded to the surface's Cl at 2.64 Å; counted from the monomer, though its vapour can be largely dimers; the search also met a lower product of a reaction, at -0.91 eV in r²SCAN+rVV10; its class is unchecked against measurements", "r²SCAN+rVV10": -0.54, "rev-vdW-DF2": -0.44, "RPBE-D3": -0.41, "HSE06-D3": -0.61, "ωB97M-V": -0.57}, {"member": "fluorinated α-Al₂O₃(0001), with 15.3 bridging F per nm²", "note": "0.7 per nm²; no bond to the surface; counted from the monomer, though its vapour can be largely dimers; its class is unchecked against measurements", "r²SCAN+rVV10": -0.4, "rev-vdW-DF2": -0.34, "RPBE-D3": -0.38, "HSE06-D3": -0.48, "ωB97M-V": -0.43}, {"member": "fluorinated α-Al₂O₃(0001), with 5.1 terminal F and 5.1 bridging F per nm²", "note": "0.7 per nm²; Al bonded to the surface's F at 1.79 Å, with 1 Al–C bond much stretched; counted from the monomer, though its vapour can be largely dimers; the search also met a lower product of a reaction, at -2.41 eV in r²SCAN+rVV10; its class is unchecked against measurements; its own record has a doubt", "rev-vdW-DF2": -1.48, "RPBE-D3": -1.37, "HSE06-D3": -1.7, "ωB97M-V": -1.69}, {"member": "hydroxylated α-Al₂O₃(0001), with 15.3 bridging OH per nm²", "note": "0.7 per nm²; Al bonded to the surface's O at 1.93 Å; counted from the monomer, though its vapour can be largely dimers; its class is unchecked against measurements", "rev-vdW-DF2": -1.49, "RPBE-D3": -1.49, "HSE06-D3": -1.78}, {"member": "hydroxylated α-Al₂O₃(0001), with 5.1 terminal OH and 5.1 bridging OH per nm²", "note": "0.7 per nm²; Al bonded to the surface's O at 1.91 Å, with 1 O–H bond of the slab opened; counted from the monomer, though its vapour can be largely dimers; its class is unchecked against measurements", "r²SCAN+rVV10": -1.6, "rev-vdW-DF2": -1.37, "RPBE-D3": -1.34, "HSE06-D3": -1.57, "ωB97M-V": -1.57}]}]}